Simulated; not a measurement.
{"reaction": "Ru(CH2CHCHCH2)(PhEt) + Cl → Ru(cyclo[C(CH2CH2)CHCHCHCHCH])(CH2CHCHCH2) + HCl", "what": "Abstraction in the gas: Cl takes H from C.", "abbreviations": {"PhEt": "ethylbenzene, C8H10", "CH2CHCHCH2": "butadiene"}, "about": "One reaction of two uncharged molecules in the gas. The first is a precursor for atomic layer or chemical vapour deposition, a fragment of one or the product of its earlier exchanges, and the other a co-reactant, etchant, by-product or radical that it may meet. Such reactions run where doses overlap, and are only analogues of those on a surface. The reaction was listed by rule, so the same pair may react faster in another way, and its molecules may never have been made. Each is taken as a monomer, though some, such as BH3 and many of Al's, dimerise. Formulas show which atoms are joined, and no multiple bonds.", "method": {"program": "PySCF 2.15.1, in Gaussian basis sets with density fitting. Elements beyond Kr have scalar-relativistic core potentials, and lighter ones no relativity.", "search": "The learned potential OrbMol-v2 searched each molecule's shapes, conformers and spins. It sought the path from random guesses with the bonds half made, and by drawing the free molecules together, and followed each saddle down on both sides. Isomers of one complex are taken to interconvert freely.", "structures": "The lowest few forms of each molecule and the lowest path's saddles were relaxed in ωB97X-D3(BJ), in def2-TZVP with def2-SVP on C and H. So were that path's intermediates, and the reactants' complex and the deepest one where the potential binds them by over 34 kJ/mol, in one whole spin. That functional also gave the harmonic vibrations (by finite differences), the dipoles, the Mayer bond orders and the Hirshfeld charges, whose free atoms are spherical, spin-restricted Hartree–Fock ones.", "energies": "Single points on those structures in def2-TZVPD, with no counterpoise correction. ωB97M-V is the main method, and each molecule has the spin that is lowest in it. Open shells are unrestricted, and so is a singlet saddle, pair's complex or molecule with a partly filled d shell, where ωB97X-D3(BJ) finds that lower. Those states were tested for stability only in that functional, from which the others start. The d⁰ molecules of Cr, Ru and Os were tested too, unless a doubt says otherwise, but are taken as open shells only where all four functionals prefer that by 8 kJ/mol or more, since exact exchange favours it. Other singlet molecules are restricted and untested. r²SCAN has no exact exchange, and usually puts barriers too low. Spin–orbit coupling is left out, but for the levels of free O, OH and halogen atoms, which are from separate first-order PBE0 runs in our DFT code.", "thermal_terms": "Ideal gases at 1 bar, of rigid rotors with unscaled harmonic vibrations, each in one conformer. The entropy of modes under about 100 cm⁻¹ is damped by Grimme's formula. All the methods share these terms.", "rates": "Transition-state theory from the free reactants over each saddle, with Eckart's tunnelling. That is in series with their meeting, as hard spheres 5 Å across, and with the products' parting, by detailed balance with such a meeting (or for a single product, with its falling apart at kT/h). They're forward rates, in the limit of high pressure, with any complex in a steady state. An error of 10 kJ/mol changes one eightfold at 300 °C. The shared entropies' error can be tenfold too, and isn't in the spread."}, "known_errors": ["Against measurements on small molecules, ωB97M-V missed three of our five marks. Its reaction enthalpies are off by 7 kJ/mol on average (8%) in 27 cases with no transition metal, which passed, and by 20 (24%) in 14 with one, which missed. Its 16 rates of abstraction are off threefold on average, which passed. Its 12 other rates are off twentyfold, and their changes between like cases by 106%, which missed. The worst are its only two of transition metals: Ti(NMe2)4 with NH3 is ten million times too slow, for no known reason, and Fe(CO)4 with H2, which changes spin, 20,000 times too fast. Its 20 activation energies are off by 7 kJ/mol (42%), which missed. In that order CCSD(T), which lacks that Ti case, is off by 6%, 16%, elevenfold, eightfold and 21%. Four more cases have no calculated rate. Nearly all the rates are of silanes and germanes, and none is of Mo, W, Ru, Rh or Ir, nor of an exchange between centres, a silylation, an addition to an oxo or a transfer of O.", "In 47 random cases with a rate, most of them small, a separate search from other random starts gave one over ten times higher in 1 (2%), by 300,000 times, and over ten times lower in 2.", "DFT refines only the potential's lowest saddle for a stage, unless that fails. "], "molecules": {"Ru(CH2CHCHCH2)(PhEt)": {"spin": "singlet", "reacting_bonds": ["C–H 1.10 Å, order 0.97"], "charges_e": ["Ru +0.32", "C -0.12"], "dipole_D": 2.41, "symmetry_number": 1}, "Cl": {"spin": "doublet", "dipole_D": 0.0, "symmetry_number": 1}, "Ru(cyclo[C(CH2CH2)CHCHCHCHCH])(CH2CHCHCH2)": {"spin": "doublet", "charges_e": ["Ru +0.32"], "dipole_D": 2.38, "symmetry_number": 1}, "HCl": {"spin": "singlet", "reacting_bonds": ["Cl–H 1.28 Å, order 0.99"], "charges_e": ["Cl -0.13"], "dipole_D": 1.26, "symmetry_number": 1}}, "reaction_enthalpy_at_298_K_kJ_mol": {"ωB97M-V": -9.1, "PW6B95-D3(BJ)": -10.3, "PBE0-D3(BJ)": -14.8, "r²SCAN-D4": -26.0, "range": "16.9 kJ/mol, 112% of their mean size", "signs": "agree"}, "of_which_zero_point_kJ_mol": -21.2, "reaction_entropy_at_298_K_J_mol_K": 26.7, "ωB97M-V_reaction_free_energy_at_1_bar_kJ_mol": {"100 °C": -19.3, "200 °C": -22.6, "300 °C": -26.1, "400 °C": -29.6}, "paths": [{"whole_spin": "doublet", "tries": 224, "path": "The lowest found. A lower one may exist.", "stages": [{"saddle_between": "the reactants' complex and the products' complex, by descents on the potential, whose saddle is like this one", "imaginary_mode_cm-1": "960i", "enthalpy_over_the_free_reactants_at_298_K_kJ_mol": {"ωB97M-V": -14.5, "PW6B95-D3(BJ)": -26.0, "PBE0-D3(BJ)": -34.9, "r²SCAN-D4": -46.5, "range": "32.0 kJ/mol, 105% of their mean size", "signs": "agree"}, "of_which_zero_point_kJ_mol": -18.8, "entropy_at_298_K_J_mol_K": -128.6, "parting": ["C–H 1.41 Å, order 0.41"], "forming": ["Cl–H 1.46 Å, order 0.62"], "charge_on_the_first_reactants_atoms_e": 0.19, "spin_on_them": 0.66, "structure_Å": "Ru 0.00 0.00 0.00; C -1.46 0.13 1.55; H -1.49 1.03 2.17; H -2.45 -0.20 1.22; C -0.47 -0.85 1.89; H 0.19 -0.76 2.75; C -0.27 -1.89 0.93; H 0.56 -2.60 1.03; C -1.09 -1.82 -0.25; H -0.81 -2.49 -1.07; H -2.17 -1.67 -0.15; C 3.25 -0.93 1.37; H 4.16 -1.22 1.93; H 3.22 -2.03 0.48; H 2.31 -1.11 1.89; C 3.34 0.33 0.56; H 4.20 0.29 -0.12; H 3.56 1.15 1.27; C 2.08 0.69 -0.22; C 1.28 1.80 0.17; H 1.54 2.37 1.07; C 0.10 2.12 -0.55; H -0.55 2.92 -0.19; C -0.28 1.37 -1.69; H -1.20 1.60 -2.23; C 0.55 0.28 -2.10; H 0.24 -0.34 -2.94; C 1.73 -0.04 -1.39; H 2.33 -0.90 -1.70; Cl 3.28 -3.19 -0.41"}], "lowest_complexes_found": [{"what": "the reactants' complex", "enthalpy_over_the_free_reactants_at_298_K_kJ_mol": {"ωB97M-V": -171.8, "PW6B95-D3(BJ)": -170.6, "PBE0-D3(BJ)": -171.2, "r²SCAN-D4": -181.7, "range": "11.1 kJ/mol, 6% of their mean size", "signs": "agree"}, "entropy_at_298_K_J_mol_K": -95.6, "parting": ["C–H 1.10 Å, order 0.97"], "forming": ["Cl–H 3.34 Å, order 0.00"], "other_bonds_between_the_two": ["Ru–Cl 2.32 Å, order 0.78"], "charge_on_the_first_reactants_atoms_e": 0.37, "spin_on_them": 0.94}]}], "rates": {"°C": [100, 200, 300, 400], "log10_rate_constant_cm3_per_molecule_and_s": {"ωB97M-V": [-11.1, -11.4, -11.5, -11.6], "PW6B95-D3(BJ)": [-9.8, -10.2, -10.5, -10.7], "PBE0-D3(BJ)": [-9.4, -9.6, -9.8, -10.1], "r²SCAN-D4": [-9.4, -9.4, -9.4, -9.5], "range": [1.7, 2.0, 2.1, 2.1]}, "ωB97M-V_log10_chance_per_collision": [-1.7, -2.0, -2.2, -2.3], "ωB97M-V_limited_at_300_°C_by": "a saddle", "ωB97M-V_tunnelling_factor_at_the_highest_saddle": [1.0, 1.0, 1.0, 1.0]}, "doubts": ["Some of these results are doubtful; see the notes after them."], "notes_on_the_results": {"doubts": ["At 100 °C and 1 bar a complex's free energy in ωB97M-V is 116 kJ/mol under both the free reactants' and the products'. So once collisions have cooled it the pair can be held there, and the products may come far more slowly than this rate, which counts only free reactants."]}, "run_times": ["search over shapes, conformers and spins, with the learned potential OrbMol-v2, 2 runs (28 to 29 atoms): 184 to 203 s each on 16 vCPUs (AMD EPYC).", "ωB97X-D3(BJ) relaxations and vibrations, and single points in four functionals, in PySCF (29 atoms): 4,377 s on 8 vCPUs (AMD EPYC).", "ωB97X-D3(BJ) relaxations and vibrations, and single points in four functionals, in PySCF, 2 runs (1 to 2 atoms): 4 to 8 s each on 4 vCPUs (AMD EPYC).", "ωB97X-D3(BJ) relaxations and vibrations, and single points in four functionals, in PySCF (28 atoms): 6,831 s on 16 vCPUs (AMD EPYC).", "search over shapes, conformers and spins, with the learned potential OrbMol-v2 (2 atoms): 10 s on 4 vCPUs (AMD EPYC).", "search for a reaction's path, with the learned potential OrbMol-v2, 2 runs (30 atoms): 1,628 to 2,391 s each on 16 vCPUs (AMD EPYC).", "ωB97X-D3(BJ) saddle search and vibrations, and single points in four functionals, in PySCF (30 atoms): 6,278 s on 16 vCPUs (AMD EPYC).", "ωB97X-D3(BJ) relaxation of a complex, its vibrations, and single points in four functionals, in PySCF (30 atoms): 7,502 s on 16 vCPUs (AMD EPYC)."]}